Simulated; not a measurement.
{"material": "R3m BaTiO₃(11-20) on I-42d CuInS₂(110)", "family": "junctions of semiconductors and insulators", "design": {"substrate": "CuInS2", "film": "BaTiO3 R3m", "fit": 1}, "method": "One abrupt interface between two stoichiometric slabs in vacuum, at 0 K, with the film strained to the substrate. Indices are on the axes of each space group's standard setting. Each crystal was relaxed beforehand in r²SCAN+rVV10 in VASP. The learned potential PET-MAD ranked its faces and endings, and with D3 chose the arrangement, and but for magnetic metals and some other magnets set the film's thinning and inner displacements and each slab's far face, which DFT holds as they are. r²SCAN+rVV10 in our DFT code (PAW, 480 eV, dipole correction) relaxed up to 6 Å on each side of the interface, and the same atoms of each slab alone, for up to three pairs of endings. The values are those of the pair with the highest work of separation less the cost of its two cuts, which is the potential's less what the bare slabs gain in DFT. Band edges are those of the unstrained bulk crystals in HSE06, plus any spin–orbit shift from r²SCAN in VASP, lined up by the atoms' potentials in each slab's middle, and followed to the interface along any field there.", "check_against_measurements": {"summary": "The valence offsets were compared with published measurements on 103 pairs, whatever face was measured, and the conduction offsets on 40, many of them derived from measured gaps. They were 0.91 and 0.93 eV off (root mean square). Half of the valence offsets were within 0.38 eV, but 19 missed by over 1 eV, and the worst by 3.9 eV. Sorted afterwards, those with a face that is said to be made neutral by a partly filled plane, or with a warning of a field, did no better than predicting no change, and those with a gap of over 6 eV were about 1.2 eV off. The work and the dipole are unchecked. About a fifth of the library was added after this comparison: most of its magnets, ordered alloys and semimetals, every crystal of over 24 atoms, and those with Pr, Nd or a noble gas.", "properties": {"valence offset": {"bar": "missed, with a mean error in a change of 0.92 eV, against a bar of 0.35 and 1.76 for predicting no change", "least_change_taken_as_resolved": "0.95 eV"}, "conduction offset": {"bar": "missed, with a mean error in a change of 0.70 eV, against a bar of 0.35 and 1.42 for predicting no change", "least_change_taken_as_resolved": "0.95 eV"}}}, "known_limit": "Our DFT code often warns that a k-mesh, which is shifted off Γ, lacks the crystal's symmetry. For 107 bulk crystals with that warning, the HSE06 gaps were within 0.1 eV of VASP's. Its effect on the slabs is untested.", "warnings": ["Nothing tests how far the two crystals would react in time, or whether this interface could be grown. Other faces, endings or oxygen contents can give very different values."], "caution": "Some of these results are doubtful; see the notes after them.", "substrate": {"formula": "CuInS2", "space_group": "I-42d", "lattice_lengths_A": [5.497, 5.497, 11.102], "face": "(110)", "cells_in_the_ending": 1, "outer_planes_before_relaxing": "CuInS₂, CuInS₂ at 2.1 Å", "on_the_relaxed_bare_face": "each element's outermost atom lies at a depth of 0.0 Å for S, 0.7 Å for In and 0.8 Å for Cu", "hse06_gap_eV": 1.19, "r2scan_rvv10_gap_without_spin_orbit_coupling_eV": 0.36, "spin_orbit_coupling_included": true, "bare_ionisation_energy_eV": 5.83, "bare_electron_affinity_eV": 4.65}, "film": {"formula": "BaTiO3", "space_group": "R3m", "lattice_lengths_A": [5.654, 5.654, 6.944], "face": "(11-20)", "cells_in_the_ending": 1, "outer_planes_before_relaxing": "O, BaTiO at 1.4 Å, O₂ at 2.8 Å (the cut goes through a plane of O₂, and leaves it partly filled, with O)", "on_the_relaxed_bare_face": "each element's outermost atom lies at a depth of 0.0 Å for O, 1.1 Å for Ba and 1.3 Å for Ti", "note": "The lattice lengths are the unstrained crystal's, and the bare levels the strained film's.", "hse06_gap_eV": 3.67, "r2scan_rvv10_gap_without_spin_orbit_coupling_eV": 2.6, "spin_orbit_coupling_included": true, "bare_ionisation_energy_eV": 7.19, "bare_electron_affinity_eV": 3.52}, "fit": "2 cells of BaTiO₃(11-20) on 1 of CuInS₂(110), with [0001] along [1-11], in 43.2 Å² and 118 atoms; the film is strained by −2.0% and −2.9% in the plane and +1.6% along its normal", "values": {"valence_offset_eV": -2.47, "conduction_offset_eV": 0.01, "work_of_separation_J_per_m2": 1.21, "shortest_distance_across_A": 2.24, "interface_dipole_eV": -1.12, "alignment": "between types I and II, as the two conduction edges are nearly level"}, "standard_errors": {}, "definitions": {"valence_offset_eV": "The film's valence edge less the substrate's.", "conduction_offset_eV": "The film's conduction edge less the substrate's.", "work_of_separation_J_per_m2": "The energy to part the interface into two relaxed slabs, with the film still strained.", "shortest_distance_across_A": "The shortest distance between an atom of the substrate and one of the film.", "interface_dipole_eV": "How far joining raises the film's levels against the substrate's, from where a common vacuum level puts them."}, "search": ["the learned potential PET-MAD, with D3's dispersion, relaxed 32 placings, and has a work of separation of 1.26 J/m² for this one", "CuInS₂ ends, before relaxing and in one cell of its face, in CuInS₂, CuInS₂ at 2.1 Å", "BaTiO₃ ends, before relaxing and in one cell of its face, in O, BaTiO at 1.4 Å, O₂ at 2.8 Å (the cut goes through a plane of O₂, and leaves it partly filled, with O)"], "other_endings": [], "bonding": "shortest distance across 2.24 Å (O–In, the film's atom first); contacts within 1.17 times their covalent radii and 0.7 Å of both atoms' shortest: O–In 4.6 per nm² at 2.24–2.27 Å, Ti–S 4.6 per nm² at 2.94–2.98 Å, Ba–S 9.3 per nm² at 3.12–3.33 Å, Ba–Cu 2.3 per nm² at 3.71 Å", "structure": {"cell_A": [[6.777, 0.0, 0.0], [-2.318, 6.368, 0.0], [0.0, 0.0, 56.0]], "symbols": "S Cu In S S Cu In S S Cu In S S Cu In S S Cu In S S Cu In S S Cu In S S Cu In S S Cu In S S Cu In S S Cu In S S Cu In S O Ba Ti O O O Ba Ti O O O Ba Ti O O O Ba Ti O O O Ba Ti O O O Ba Ti O O O Ba Ti O O O Ba Ti O O O Ba Ti O O O Ba Ti O O O Ba Ti O O O Ba Ti O O O Ba Ti O O O Ba Ti O O", "substrate_atoms": 48, "positions_from_the_learned_potential_A": [[5.7, 0.84, 6.9], [-0.85, 2.98, 7.58], [1.35, 6.0, 7.51], [1.05, 3.77, 6.78], [4.34, 3.92, 8.85], [2.06, 3.31, 8.76], [0.07, 0.03, 8.93], [2.33, 0.98, 9.07], [1.14, 4.06, 10.75], [1.09, 6.37, 10.86], [5.59, 3.18, 10.86], [5.59, 0.7, 10.99], [2.19, 0.7, 12.7], [0.0, 0.0, 12.81], [2.23, 3.18, 12.81], [4.55, 4.07, 12.92], [5.7, 0.89, 14.64], [-1.16, 3.18, 14.75], [3.39, -0.0, 14.75], [1.03, 3.89, 14.87], [4.42, 3.89, 16.58], [2.23, 3.18, 16.7], [0.0, 0.0, 16.7], [2.32, 0.89, 16.81], [1.16, 4.07, 18.53], [3.39, -0.0, 18.64], [-1.16, 3.18, 18.64], [5.58, 0.7, 18.75], [2.19, 0.7, 20.47], [0.0, 0.0, 20.58], [2.23, 3.18, 20.58], [4.55, 4.07, 20.7], [5.7, 0.89, 22.42], [-1.16, 3.18, 22.53], [3.39, -0.0, 22.53], [1.03, 3.89, 22.64], [4.41, 3.89, 24.33], [2.23, 3.18, 24.48], [-2.31, 6.36, 24.48], [2.31, 0.9, 24.57], [1.12, 4.15, 26.22], [3.32, 0.06, 26.49], [-1.13, 3.16, 26.37], [5.55, 0.7, 26.51], [2.3, 0.85, 28.36], [-1.92, 6.24, 27.83], [2.0, 3.37, 28.4], [4.5, 4.08, 28.32], [2.19, 5.64, 49.22], [-0.06, 4.83, 48.17], [3.16, 4.95, 47.95], [2.36, 3.15, 48.06], [2.24, 5.6, 46.54], [4.57, 3.97, 46.62], [2.2, 3.24, 45.12], [5.51, 3.28, 45.17], [-0.01, 4.81, 45.16], [4.52, 4.01, 43.74], [2.25, 5.61, 43.7], [-0.08, 4.82, 42.28], [3.24, 4.83, 42.28], [2.28, 3.22, 42.28], [2.25, 5.6, 40.87], [4.52, 4.01, 40.82], [2.2, 3.23, 39.41], [5.51, 3.24, 39.41], [0.0, 4.81, 39.41], [4.52, 4.01, 38.0], [2.25, 5.61, 37.95], [-0.08, 4.82, 36.54], [3.24, 4.83, 36.54], [2.28, 3.22, 36.54], [2.24, 5.59, 35.13], [4.51, 4.0, 35.04], [2.21, 3.22, 33.7], [5.53, 3.26, 33.65], [-0.01, 4.8, 33.66], [4.56, 3.97, 32.19], [2.23, 5.56, 32.25], [-0.13, 4.89, 30.75], [3.24, 4.88, 30.93], [2.46, 3.06, 30.83], [2.15, 5.28, 29.53], [-0.04, 2.46, 49.22], [4.49, 1.65, 48.17], [0.93, 1.77, 47.95], [-2.19, 6.33, 48.06], [0.01, 2.42, 46.54], [2.34, 0.79, 46.62], [6.75, 0.06, 45.12], [3.28, 0.09, 45.17], [4.54, 1.63, 45.16], [2.29, 0.83, 43.74], [0.02, 2.42, 43.7], [4.47, 1.64, 42.28], [1.01, 1.65, 42.28], [0.05, 0.04, 42.28], [0.02, 2.42, 40.87], [2.29, 0.83, 40.82], [6.74, 0.05, 39.41], [3.28, 0.05, 39.41], [4.55, 1.63, 39.41], [2.29, 0.83, 38.0], [0.02, 2.42, 37.95], [4.47, 1.64, 36.54], [1.01, 1.65, 36.54], [0.05, 0.04, 36.54], [0.01, 2.41, 35.12], [2.28, 0.82, 35.05], [6.75, 0.06, 33.7], [3.3, 0.1, 33.66], [4.55, 1.61, 33.65], [2.32, 0.78, 32.21], [0.04, 2.42, 32.24], [4.58, 1.57, 30.39], [1.02, 1.72, 30.89], [0.01, 0.03, 30.8], [0.21, 2.61, 29.53]], "relaxed_positions_A": [[5.7, 0.84, 6.9], [-0.85, 2.98, 7.58], [1.35, 6.0, 7.51], [1.05, 3.77, 6.78], [4.34, 3.92, 8.85], [2.06, 3.31, 8.76], [0.07, 0.03, 8.93], [2.33, 0.98, 9.07], [1.14, 4.06, 10.75], [1.09, 6.37, 10.86], [5.59, 3.18, 10.86], [5.59, 0.7, 10.99], [2.19, 0.7, 12.7], [0.0, 0.0, 12.81], [2.23, 3.18, 12.81], [4.55, 4.07, 12.92], [5.7, 0.89, 14.64], [-1.16, 3.18, 14.75], [3.39, 0.0, 14.75], [1.03, 3.89, 14.87], [4.42, 3.89, 16.58], [2.23, 3.18, 16.7], [0.0, 0.0, 16.7], [2.32, 0.89, 16.81], [1.16, 4.07, 18.53], [3.39, 0.0, 18.64], [-1.16, 3.18, 18.64], [5.58, 0.7, 18.75], [2.19, 0.7, 20.47], [0.0, 0.0, 20.58], [2.23, 3.18, 20.58], [4.55, 4.07, 20.7], [5.7, 0.89, 22.42], [-1.16, 3.18, 22.53], [3.39, 0.0, 22.53], [1.03, 3.89, 22.64], [4.41, 3.87, 24.35], [2.23, 3.18, 24.47], [-2.31, 6.35, 24.46], [2.31, 0.9, 24.59], [1.11, 4.14, 26.23], [3.31, 0.05, 26.5], [-1.13, 3.14, 26.37], [5.55, 0.68, 26.52], [2.32, 0.85, 28.4], [-1.9, 6.24, 27.8], [2.02, 3.36, 28.38], [4.51, 4.08, 28.35], [2.21, 5.62, 49.23], [-0.03, 4.82, 48.18], [3.19, 4.93, 47.96], [2.39, 3.13, 48.07], [2.26, 5.58, 46.55], [4.59, 3.96, 46.63], [2.23, 3.22, 45.13], [5.54, 3.26, 45.18], [0.02, 4.79, 45.17], [4.54, 3.99, 43.75], [2.27, 5.59, 43.7], [-0.05, 4.8, 42.29], [3.26, 4.81, 42.29], [2.3, 3.2, 42.29], [2.27, 5.59, 40.88], [4.54, 3.99, 40.83], [2.22, 3.21, 39.42], [5.54, 3.22, 39.42], [0.03, 4.79, 39.42], [4.54, 3.99, 38.01], [2.27, 5.59, 37.96], [-0.05, 4.8, 36.54], [3.26, 4.81, 36.54], [2.3, 3.2, 36.54], [2.26, 5.58, 35.15], [4.53, 3.99, 35.06], [2.24, 3.21, 33.7], [5.56, 3.25, 33.66], [0.01, 4.78, 33.68], [4.58, 3.96, 32.21], [2.25, 5.55, 32.27], [-0.12, 4.88, 30.76], [3.25, 4.86, 30.94], [2.47, 3.04, 30.86], [2.15, 5.26, 29.56], [-0.02, 2.44, 49.23], [4.52, 1.63, 48.18], [0.96, 1.75, 47.96], [-2.16, 6.31, 48.07], [0.03, 2.4, 46.55], [2.36, 0.77, 46.63], [6.78, 0.04, 45.13], [3.31, 0.07, 45.18], [4.56, 1.61, 45.17], [2.31, 0.81, 43.75], [0.04, 2.4, 43.7], [4.49, 1.62, 42.29], [1.03, 1.63, 42.29], [0.07, 0.02, 42.29], [0.04, 2.4, 40.88], [2.31, 0.81, 40.83], [6.77, 0.03, 39.42], [3.31, 0.03, 39.42], [4.58, 1.61, 39.42], [2.31, 0.81, 38.01], [0.04, 2.4, 37.96], [4.49, 1.62, 36.54], [1.03, 1.63, 36.54], [0.07, 0.02, 36.54], [0.03, 2.39, 35.14], [2.3, 0.81, 35.07], [6.77, 0.04, 33.7], [3.33, 0.08, 33.66], [4.56, 1.59, 33.67], [2.33, 0.76, 32.23], [0.06, 2.4, 32.26], [4.6, 1.56, 30.41], [1.04, 1.71, 30.89], [0.02, 0.02, 30.82], [0.22, 2.61, 29.55]], "largest_force_eV_per_A": 0.011}, "notes_on_the_results": {"warnings": ["The slab of BaTiO₃ carries a field, by which its levels are put 0.14 eV lower at the interface than in its middle. The values are less sure for that.", "BaTiO₃'s bare levels, and so the dipole, are those of its partly filled plane, and may be far from a real surface's. So may the line-up, where the crystals hardly bond."]}, "run_times": ["structure search with the learned potential PET-MAD and D3 (118 atoms): 244 s on 16 vCPUs (AMD EPYC).", "r²SCAN+rVV10 potentials and edges of a bulk crystal in our DFT code, 2 runs (5 to 8 atoms): 5 to 8 s each on 16 vCPUs (AMD EPYC, Intel Xeon).", "HSE06 band edges of a bulk crystal in our DFT code, 2 runs (5 to 8 atoms): 6 to 9 s each on 16 vCPUs (AMD EPYC).", "r²SCAN+rVV10 relaxation of a slab in our DFT code, 3 runs (48 to 118 atoms): 63 to 575 s each on 16 vCPUs (AMD EPYC).", "r²SCAN+rVV10 single point of a slab in our DFT code, 3 runs (48 to 118 atoms): 56 to 141 s each on 16 vCPUs (AMD EPYC, Intel Xeon)."]}